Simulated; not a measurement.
{"formula": "SrAs2O4", "space_group": "C2", "property": "infrared spectrum", "method": {"name": "r²SCAN+rVV10, from the harmonic vibrations at Γ and the Born charges, with the response to a field in r²SCAN", "program": "dft", "known_error": "In our tests of r²SCAN on 200 measured infrared and Raman lines of 41 crystals, half of the frequencies were within 1.6% and nine in ten within 7%, soft ones worst, but no intensity was compared with a measurement."}, "notes": ["By symmetry, the optical modes are 20A + 19B, seen in both Raman and infrared spectra.", "Only a few kinds of bond are examined in naming a mode's motion, so it may also stretch others.", "The lines are at their harmonic, transverse frequencies. Stability away from Γ wasn't calculated. Intensities are areas, averaged over directions and for a mole of the formula as it's written. A relative one has the largest as 100. Brackets give the direction of the field that is absorbed. Only the main shares of the kinetic energy are given.", "The remaining notes are on the crystal's structure and ground state.", "The gap in r²SCAN+rVV10 is typically 20 to 30% too narrow, by our tests."], "caution": "Some of these results are doubtful; see the notes after them.", "structure": {"cell": {"a": 17.57, "b": 4.435, "c": 6.315, "beta": 93.12}, "sites": [["Sr", "4c", 0.2462, 0, 0.2501], ["As", "4c", 0.0954, 0.4641, 0.4253], ["As", "4c", 0.0915, 0.9651, 0.7835], ["O", "4c", 0.1049, 0.5706, 0.7074], ["O", "4c", 0.1067, 0.0702, 0.5047], ["O", "4c", 0.1821, 0.0103, 0.8969], ["O", "4c", 0.1896, 0.5083, 0.3677]], "relaxed_in": "r²SCAN+rVV10", "starting_structure": "a guess, made by putting other elements into another crystal's structure, and relaxing or resizing it with learned potentials"}, "values": {"infrared_active_lines": 39, "strongest_line_cm-1": 755, "its_intensity_km_per_mol": 748, "total_intensity_km_per_mol": 3935, "highest_polar_longitudinal_frequency_cm-1": 825, "lines": [{"frequency_cm-1": 54, "symmetry": "A (∥ b)", "relative_intensity": 0, "raman_active": true, "kinetic_energy": "As 70%, O 20%"}, {"frequency_cm-1": 62, "symmetry": "B (⊥ b)", "relative_intensity": 0, "raman_active": true, "kinetic_energy": "As 71%, O 24%"}, {"frequency_cm-1": 93, "symmetry": "A (∥ b)", "relative_intensity": 2, "raman_active": true, "kinetic_energy": "Sr 55%, As 29%, O 16%"}, {"frequency_cm-1": 96, "symmetry": "B (⊥ b)", "relative_intensity": 3, "raman_active": true, "kinetic_energy": "Sr 51%, As 30%, O 20%"}, {"frequency_cm-1": 111, "symmetry": "A (∥ b)", "relative_intensity": 4, "raman_active": true, "kinetic_energy": "Sr 67%, As 23%"}, {"frequency_cm-1": 119, "symmetry": "B (⊥ b)", "relative_intensity": 0, "raman_active": true, "kinetic_energy": "Sr 73%, As 15%"}, {"frequency_cm-1": 122, "symmetry": "A (∥ b)", "relative_intensity": 0, "raman_active": true, "kinetic_energy": "As 54%, O 41%"}, {"frequency_cm-1": 134, "symmetry": "A (∥ b)", "relative_intensity": 0, "raman_active": true, "kinetic_energy": "As 49%, O 26%, Sr 25%"}, {"frequency_cm-1": 137, "symmetry": "B (⊥ b)", "relative_intensity": 5, "raman_active": true, "kinetic_energy": "As 48%, O 26%, Sr 26%"}, {"frequency_cm-1": 163, "symmetry": "A (∥ b)", "relative_intensity": 0, "raman_active": true, "kinetic_energy": "Sr 58%, O 26%, As 16%"}, {"frequency_cm-1": 164, "symmetry": "B (⊥ b)", "relative_intensity": 5, "raman_active": true, "kinetic_energy": "O 52%, Sr 28%, As 20%"}, {"frequency_cm-1": 189, "symmetry": "A (∥ b)", "relative_intensity": 2, "raman_active": true, "kinetic_energy": "O 60%, As 22%, Sr 18%"}, {"frequency_cm-1": 202, "symmetry": "A (∥ b)", "relative_intensity": 2, "raman_active": true, "kinetic_energy": "O 54%, As 42%"}, {"frequency_cm-1": 208, "symmetry": "B (⊥ b)", "relative_intensity": 2, "raman_active": true, "kinetic_energy": "As 62%, O 26%"}, {"frequency_cm-1": 211, "symmetry": "B (⊥ b)", "relative_intensity": 0, "raman_active": true, "kinetic_energy": "O 86%"}, {"frequency_cm-1": 214, "symmetry": "A (∥ b)", "relative_intensity": 0, "raman_active": true, "kinetic_energy": "O 50%, As 44%"}, {"frequency_cm-1": 216, "symmetry": "B (⊥ b)", "relative_intensity": 3, "raman_active": true, "kinetic_energy": "As 58%, O 23%, Sr 19%"}, {"frequency_cm-1": 223, "symmetry": "B (⊥ b)", "relative_intensity": 2, "raman_active": true, "kinetic_energy": "O 47%, As 35%, Sr 18%"}, {"frequency_cm-1": 225, "symmetry": "A (∥ b)", "relative_intensity": 0, "raman_active": true, "kinetic_energy": "As 51%, O 31%, Sr 18%"}, {"frequency_cm-1": 298, "symmetry": "A (∥ b)", "relative_intensity": 58, "raman_active": true, "kinetic_energy": "O 80%, As 19%"}, {"frequency_cm-1": 310, "symmetry": "B (⊥ b)", "relative_intensity": 5, "raman_active": true, "kinetic_energy": "O 76%, As 22%"}, {"frequency_cm-1": 322, "symmetry": "B (⊥ b)", "relative_intensity": 16, "raman_active": true, "kinetic_energy": "O 83%"}, {"frequency_cm-1": 335, "symmetry": "A (∥ b)", "relative_intensity": 0, "raman_active": true, "kinetic_energy": "O 81%, As 18%"}, {"frequency_cm-1": 378, "symmetry": "A (∥ b)", "relative_intensity": 11, "raman_active": true, "kinetic_energy": "O 82%, As 17%"}, {"frequency_cm-1": 381, "symmetry": "B (⊥ b)", "relative_intensity": 2, "raman_active": true, "kinetic_energy": "O 84%, As 15%"}, {"frequency_cm-1": 400, "symmetry": "B (⊥ b)", "relative_intensity": 13, "raman_active": true, "kinetic_energy": "O 88%"}, {"frequency_cm-1": 403, "symmetry": "A (∥ b)", "relative_intensity": 12, "raman_active": true, "kinetic_energy": "O 91%"}, {"frequency_cm-1": 472, "symmetry": "B (⊥ b)", "relative_intensity": 10, "raman_active": true, "kinetic_energy": "O 68%, As 32%"}, {"frequency_cm-1": 475, "symmetry": "A (∥ b)", "relative_intensity": 34, "raman_active": true, "kinetic_energy": "O 69%, As 31%"}, {"frequency_cm-1": 542, "symmetry": "A (∥ b)", "relative_intensity": 31, "raman_active": true, "kinetic_energy": "O 86%", "motion": "stretches As–O"}, {"frequency_cm-1": 546, "symmetry": "B (⊥ b)", "relative_intensity": 25, "raman_active": true, "kinetic_energy": "O 89%", "motion": "stretches As–O"}, {"frequency_cm-1": 560, "symmetry": "A (∥ b)", "relative_intensity": 92, "raman_active": true, "kinetic_energy": "O 93%", "motion": "stretches As–O"}, {"frequency_cm-1": 562, "symmetry": "B (⊥ b)", "relative_intensity": 15, "raman_active": true, "kinetic_energy": "O 91%", "motion": "stretches As–O"}, {"frequency_cm-1": 644, "symmetry": "A (∥ b)", "relative_intensity": 0, "raman_active": true, "kinetic_energy": "O 89%", "motion": "stretches As–O"}, {"frequency_cm-1": 655, "symmetry": "B (⊥ b)", "relative_intensity": 66, "raman_active": true, "kinetic_energy": "O 90%", "motion": "stretches As–O"}, {"frequency_cm-1": 755, "symmetry": "B (⊥ b)", "relative_intensity": 100, "raman_active": true, "kinetic_energy": "O 86%", "motion": "stretches As–O"}, {"frequency_cm-1": 776, "symmetry": "A (∥ b)", "relative_intensity": 0, "raman_active": true, "kinetic_energy": "O 89%", "motion": "stretches As–O"}, {"frequency_cm-1": 784, "symmetry": "B (⊥ b)", "relative_intensity": 3, "raman_active": true, "kinetic_energy": "O 88%", "motion": "stretches As–O"}, {"frequency_cm-1": 823, "symmetry": "A (∥ b)", "relative_intensity": 1, "raman_active": true, "kinetic_energy": "O 85%", "motion": "stretches As–O"}]}, "ground_state": {"method": "r²SCAN+rVV10", "program": "dft", "energy_above_hull_meV_per_atom": 13, "magnetic_order": "none"}, "notes_on_the_results": {"notes": ["The second strongest line, at 560 cm⁻¹, is 92% as strong as the strongest, so a small error could make them change places.", "The Born charges, as means over directions and each element's atoms, are 2.46 for Sr, 2.48 for As and −1.85 for O. A line's dipole needn't follow from the mean Born charges, since their principal values run from 1.69 to 3.25 for As and from −3.52 to −0.86 for O.", "The stiffness against its softest strain is too small, or too uncertain, to tell whether the structure is mechanically stable.", "The remaining notes are on the crystal's structure and ground state.", "Learned potentials relaxed some other structures of this formula and put them higher, and DFT didn't calculate them, so one may still be lower."]}, "run_times": {"this_property": ["r²SCAN+rVV10 finite-difference Γ-point phonons with their ground state (14 atoms, 36 k-points): 1.9 min on 16 vCPUs (AMD EPYC).", "r²SCAN DFPT permittivity and Born charges with their ground state (14 atoms, 36 k-points, further k-points of its own for the field's response): 18 s on 16 vCPUs (AMD EPYC).", "Together these used 35 vCPU-minutes."]}}